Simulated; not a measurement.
{"material": "amorphous Ge₂₆As₂₀Se₅₄", "family": "chalcogenide glasses", "design": {"Ge": 26, "As": 20, "Sb": 0, "Si": 0, "Ga": 0, "chalcogens": {"Se": 100}}, "nominal_atomic_percent": {"Ge": 26, "As": 20, "Se": 54.0}, "method": "One small cell of this glass, which a learned potential quenched from the melt. r²SCAN-D3 in the DFT code relaxed the atoms without spin, in a cell whose volume the potential had set, and HSE06 was run on the result. A gap lies between a cell's highest filled and lowest empty levels at Γ. The gap without tail states leaves about four orbitals per hundred atoms out of each band. The formation energy is from the elements' crystals, with no correction. The quench is many orders of magnitude faster than any real melt's, and the glass has no hydrogen or pores, so a deposited film may be denser or lighter. This composition may crystallise or unmix when it is really melted. In tests r²SCAN-D3 lowered the potential's resting cells by 20 to 75 meV/atom, so the potential's structures are approximate.", "check_against_measurements": "None of these values has been checked against measurements.", "atoms_in_the_cell": {"As": 16, "Ge": 21, "Se": 43}, "shows_crystalline_order": false, "formation_energy_ev_per_atom": -0.107, "r2scan_gap_ev": 0.819, "r2scan_gap_without_tail_states_ev": 1.644, "hse06_gap_ev": 1.174, "hse06_gap_without_tail_states_ev": 2.109, "relaxation": {"converged": true, "steps": 34, "energy_change_ev": -3.486, "largest_force_left_ev_per_angstrom": 0.041}, "structure_from_the_learned_potential": {"cubic_cell_side_angstrom": 13.37, "positions_angstrom": {"As": [[7.942, 12.056, 0.078], [7.322, 3.653, 8.145], [6.424, 4.183, 4.871], [7.303, 1.917, 4.388], [10.268, 7.045, 4.858], [4.084, 6.941, 3.529], [5.76, 9.509, 1.039], [1.691, 3.313, 5.471], [6.286, 7.436, 4.615], [3.807, 9.176, 2.514], [7.387, 0.984, 12.677], [8.524, 4.541, 6.144], [4.678, 0.129, 2.066], [0.112, 12.162, 7.965], [5.524, 0.48, 9.027], [10.344, 12.611, 0.453]], "Ge": [[4.062, 10.442, 4.604], [12.32, 8.302, 5.204], [9.562, 10.383, 5.324], [2.464, 12.654, 1.262], [1.732, 2.499, 2.003], [2.34, 9.224, 12.116], [12.543, 4.364, 0.282], [7.833, 6.721, 12.99], [9.772, 2.2, 1.754], [5.457, 7.305, 0.024], [4.5, 1.29, 6.645], [12.366, 5.099, 10.6], [2.988, 12.723, 10.606], [7.34, 8.629, 2.694], [8.827, 5.894, 10.25], [12.93, 11.223, 11.215], [1.333, 9.361, 2.338], [0.8, 6.139, 7.571], [10.338, 12.895, 7.924], [7.626, 0.121, 10.401], [3.339, 8.828, 7.519]], "Se": [[12.593, 2.995, 11.691], [9.508, 1.19, 9.387], [1.204, 9.694, 10.114], [11.896, 10.639, 4.943], [8.874, 7.069, 1.759], [2.115, 10.277, 5.898], [5.152, 3.765, 6.942], [9.123, 8.318, 6.464], [9.848, 1.478, 12.788], [8.557, 12.166, 6.549], [10.674, 5.191, 8.919], [13.1, 4.296, 6.501], [12.944, 8.16, 7.498], [4.899, 5.666, 1.653], [11.516, 11.036, 8.968], [12.203, 0.51, 6.858], [4.796, 12.684, 4.346], [9.455, 2.467, 5.351], [4.355, 11.731, 8.937], [0.524, 8.81, 0.209], [1.356, 4.701, 1.188], [4.155, 1.409, 10.781], [0.645, 13.334, 10.107], [0.938, 11.659, 2.809], [5.659, 9.331, 6.026], [7.514, 2.8, 2.144], [8.157, 11.295, 11.131], [11.882, 6.37, 12.542], [0.446, 1.944, 3.921], [8.827, 8.039, 11.26], [2.955, 6.496, 6.682], [6.9, 5.886, 8.879], [3.779, 7.344, 11.712], [0.538, 7.506, 3.638], [1.244, 1.001, 0.21], [4.064, 2.404, 2.572], [10.32, 0.112, 2.704], [1.174, 5.721, 9.883], [2.145, 1.52, 7.072], [8.396, 4.539, 12.171], [3.439, 11.367, 12.674], [11.105, 4.097, 2.166], [8.456, 10.633, 3.22]]}}, "structure_relaxed_by_dft": {"cubic_cell_side_angstrom": 13.37, "positions_angstrom": {"As": [[7.361, 12.724, 0.437], [7.13, 3.361, 8.138], [6.523, 3.901, 4.743], [7.662, 1.701, 4.278], [9.466, 7.151, 4.709], [4.007, 7.151, 3.194], [6.246, 9.731, 1.443], [1.764, 3.033, 5.357], [6.004, 7.269, 4.612], [3.989, 9.49, 2.344], [7.461, 1.513, 12.527], [8.468, 4.411, 6.264], [4.422, 0.019, 2.147], [0.334, 12.61, 7.763], [5.692, 0.612, 9.579], [9.791, 12.344, 1.046]], "Ge": [[3.979, 10.46, 4.612], [11.725, 8.102, 4.874], [9.319, 10.381, 5.676], [2.195, 12.54, 1.248], [1.795, 2.497, 1.854], [2.675, 9.39, 12.261], [12.606, 4.495, 0.246], [8.108, 7.241, 12.816], [10.117, 2.065, 1.745], [5.785, 7.887, 13.34], [4.422, 0.647, 7.012], [12.264, 5.092, 10.544], [2.795, 12.582, 10.816], [7.758, 8.479, 3.064], [8.683, 5.833, 10.152], [12.66, 11.712, 11.004], [1.285, 9.131, 2.611], [0.672, 5.966, 7.18], [10.476, 12.814, 7.995], [7.894, 0.068, 10.628], [3.098, 8.65, 7.352]], "Se": [[12.491, 3.038, 11.749], [9.868, 0.964, 9.661], [1.512, 10.376, 10.346], [11.6, 10.505, 5.015], [9.369, 7.685, 1.378], [1.939, 10.239, 5.727], [5.144, 3.324, 6.713], [8.837, 8.296, 6.704], [10.546, 0.9, 13.093], [8.467, 12.137, 7.042], [10.515, 4.955, 8.919], [13.105, 4.101, 6.031], [12.593, 7.805, 7.121], [5.077, 6.05, 1.348], [11.81, 10.935, 8.705], [12.019, 0.47, 6.538], [4.673, 12.797, 4.519], [9.675, 2.541, 5.299], [4.561, 11.881, 9.175], [1.336, 8.149, 0.274], [1.489, 4.716, 1.065], [5.073, 1.351, 11.804], [0.175, 0.39, 9.868], [0.314, 11.442, 2.031], [5.403, 9.133, 6.078], [7.797, 2.689, 2.067], [7.852, 11.379, 11.815], [11.9, 6.46, 12.46], [0.688, 1.576, 3.77], [8.91, 8.112, 10.692], [2.838, 6.347, 6.379], [6.74, 5.647, 8.786], [4.516, 8.2, 11.333], [12.994, 7.288, 3.128], [1.375, 1.053, 0.03], [4.15, 2.382, 2.346], [10.39, 0.144, 3.108], [0.983, 5.598, 9.526], [2.083, 1.488, 7.277], [8.244, 4.903, 12.278], [3.729, 11.397, 13.02], [11.315, 4.046, 2.19], [8.006, 10.776, 3.787]]}}, "run_times": ["a learned potential's quench at 0.5 K/ps in LAMMPS, 4 melts to a run, 4 runs (400 atoms): 5,241 to 9,499 s each on 4 vCPUs (AMD EPYC).", "a learned potential's quench of 6 small cells in LAMMPS (80 atoms): 340 s on 4 vCPUs (AMD EPYC).", "r²SCAN-D3 relaxation, 6 runs (79 to 81 atoms): 134 to 1,219 s each on 16 vCPUs (Intel Xeon).", "r²SCAN-D3 single point, 6 runs (79 to 81 atoms): 11 to 30 s each on 16 vCPUs (AMD EPYC, Intel Xeon).", "HSE06 single point, 6 runs (79 to 81 atoms): 43 to 70 s each on 16 vCPUs (Intel Xeon)."]}